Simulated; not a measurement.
{"series": "Tensile strength of grain boundaries in Cu (fcc): the misorientation of the (111) twin, on other planes through [1-10]", "what_changes": "the plane's inclination to (111)", "about": "These values are gathered from the members' own records, and the series may have further members that aren't given here. A pair of members is compared in the methods that have both. The methods disagree on it if two put it in opposite orders, each by more than any stated margin, and it's otherwise too close to tell if one is within that margin. Signs are counted likewise. A percentage is null where the mean size is within the margin. Agreement between methods doesn't show that they're right.", "quantities": [{"quantity": "the ideal tensile strength, in GPa", "methods_and_checks": ["Plane-wave PAW DFT in VASP 6.6.1 (our patched build, which its runs name), at 0 K, without vibrations or spin–orbit coupling. A periodic bicrystal is stretched along its boundaries' normal, with its width held at the bulk's and no shear strain, and its atoms are relaxed at each step. The strength is the highest normal stress on that path. r²SCAN, PBEsol and RPBE each have a path of their own, on their own lattice and with their own random shaking. The cell is too small for a crack or a dislocation to start locally, so this is an ideal strength, far above a real one. In our tests, other shaking and a finer k-mesh changed 15 strengths of six boundaries by a median 2%, but one by over 10% (Cu with Bi), and moved Cu's stresses before the peak by up to 9% of its strength, and Al's by about 5%. Merely rerunning an Ir boundary that rearranges changed its strength by up to 12%. Doubling the cell's narrow side lowered the strength of Mo's Σ5 (310) by 11%, and made the Σ3 (111) of Mo and W give way sooner too, but didn't change that of NiAl's Σ5 (310). A second code, our DFT code, with the unstretched cell's height and shear relaxed, gave seven r²SCAN strengths from 5% lower to 0.5% higher. Ideal strengths of grain boundaries have no lab check, as real ones fail from flaws at far lower stresses."], "members": [{"member": "0°, Σ3 (111)[1-10] symmetric tilt boundary", "r²SCAN": 24.7, "PBEsol": 26.0, "RPBE": 18.8}, {"member": "43°, Σ3 (55-1)/(117)[1-10] asymmetric tilt boundary", "note": "At its highest point in r²SCAN and RPBE the fixed cell also bears a shear stress, of up to 6% of its strength, so grains that were free to slide might give another value. In r²SCAN and PBEsol, the boundary left its starting form before its highest stress, as neighbours slid by over 1 Å, so that is a rearranged structure's.", "r²SCAN": 14.8, "PBEsol": 16.0, "RPBE": 11.8}, {"member": "55°, Σ3 (22-1)/(001)[1-10] asymmetric tilt boundary", "note": "At its highest point in r²SCAN and RPBE the fixed cell also bears a shear stress, of up to 5% of its strength, so grains that were free to slide might give another value.", "r²SCAN": 21.4, "PBEsol": 22.7, "RPBE": 16.0}, {"member": "71°, Σ3 (11-1)/(-1-15)[1-10] asymmetric tilt boundary", "note": "At its highest point in r²SCAN, PBEsol and RPBE the fixed cell also bears a shear stress, of up to 15% of its strength, so grains that were free to slide might give another value. In PBEsol, the boundary gave way in part before its highest stress, so that is a rearranged structure's, and may depend much on the steps and the shaking.", "r²SCAN": 17.3, "PBEsol": 19.4, "RPBE": 13.2}], "agreement": {"margin": 1.3, "all methods": {"on_each_member's_sign": {"agree": 4, "disagree": 0}, "on_each_pair's_order": {"agree": 6, "disagree": 0}}, "PBEsol against r²SCAN": {"on_each_member's_sign": {"agree": 4, "disagree": 0}, "on_each_pair's_order": {"agree": 6, "disagree": 0}, "mean_difference": 1.47, "mean_absolute_difference_as_percent_of_the_mean_size": 7.5, "mean_absolute_difference_in_changes_between_members_as_percent_of_their_mean_size": 8.0}, "RPBE against r²SCAN": {"on_each_member's_sign": {"agree": 4, "disagree": 0}, "on_each_pair's_order": {"agree": 6, "disagree": 0}, "mean_difference": -4.6, "mean_absolute_difference_as_percent_of_the_mean_size": 23.5, "mean_absolute_difference_in_changes_between_members_as_percent_of_their_mean_size": 29.6}}}, {"quantity": "its change from that of the perfect crystal, or of the weaker grain where they differ, in per cent", "methods_and_checks": ["Plane-wave PAW DFT in VASP 6.6.1 (our patched build, which its runs name), at 0 K, without vibrations or spin–orbit coupling. A periodic bicrystal is stretched along its boundaries' normal, with its width held at the bulk's and no shear strain, and its atoms are relaxed at each step. The strength is the highest normal stress on that path. r²SCAN, PBEsol and RPBE each have a path of their own, on their own lattice and with their own random shaking. The cell is too small for a crack or a dislocation to start locally, so this is an ideal strength, far above a real one. In our tests, other shaking and a finer k-mesh changed 15 strengths of six boundaries by a median 2%, but one by over 10% (Cu with Bi), and moved Cu's stresses before the peak by up to 9% of its strength, and Al's by about 5%. Merely rerunning an Ir boundary that rearranges changed its strength by up to 12%. Doubling the cell's narrow side lowered the strength of Mo's Σ5 (310) by 11%, and made the Σ3 (111) of Mo and W give way sooner too, but didn't change that of NiAl's Σ5 (310). A second code, our DFT code, with the unstretched cell's height and shear relaxed, gave seven r²SCAN strengths from 5% lower to 0.5% higher. Ideal strengths of grain boundaries have no lab check, as real ones fail from flaws at far lower stresses."], "members": [{"member": "0°, Σ3 (111)[1-10] symmetric tilt boundary", "r²SCAN": -0.3, "PBEsol": 0.2, "RPBE": -0.2}, {"member": "43°, Σ3 (55-1)/(117)[1-10] asymmetric tilt boundary", "note": "At its highest point in r²SCAN and RPBE the fixed cell also bears a shear stress, of up to 6% of its strength, so grains that were free to slide might give another value. In r²SCAN and PBEsol, the boundary left its starting form before its highest stress, as neighbours slid by over 1 Å, so that is a rearranged structure's.", "r²SCAN": -32.5, "PBEsol": -30.4, "RPBE": -28.9}, {"member": "55°, Σ3 (22-1)/(001)[1-10] asymmetric tilt boundary", "note": "At its highest point in r²SCAN and RPBE the fixed cell also bears a shear stress, of up to 5% of its strength, so grains that were free to slide might give another value.", "r²SCAN": -7.1, "PBEsol": -6.2, "RPBE": -8.9}, {"member": "71°, Σ3 (11-1)/(-1-15)[1-10] asymmetric tilt boundary", "note": "At its highest point in r²SCAN, PBEsol and RPBE the fixed cell also bears a shear stress, of up to 15% of its strength, so grains that were free to slide might give another value. In PBEsol, the boundary gave way in part before its highest stress, so that is a rearranged structure's, and may depend much on the steps and the shaking.", "r²SCAN": -29.5, "PBEsol": -24.2, "RPBE": -29.2}], "agreement": {"margin": 10.0, "all methods": {"on_each_member's_sign": {"agree": 2, "disagree": 0, "too_close_to_tell": 2}, "on_each_pair's_order": {"agree": 4, "disagree": 0, "too_close_to_tell": 2}}, "PBEsol against r²SCAN": {"on_each_member's_sign": {"agree": 2, "disagree": 0, "too_close_to_tell": 2}, "on_each_pair's_order": {"agree": 4, "disagree": 0, "too_close_to_tell": 2}, "mean_difference": 2.2, "mean_absolute_difference_as_percent_of_the_mean_size": 12.7, "mean_absolute_difference_in_changes_between_members_as_percent_of_their_mean_size": 13.1}, "RPBE against r²SCAN": {"on_each_member's_sign": {"agree": 2, "disagree": 0, "too_close_to_tell": 2}, "on_each_pair's_order": {"agree": 4, "disagree": 0, "too_close_to_tell": 2}, "mean_difference": 0.55, "mean_absolute_difference_as_percent_of_the_mean_size": 8.4, "mean_absolute_difference_in_changes_between_members_as_percent_of_their_mean_size": 13.8}}}]}